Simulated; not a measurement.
{"reaction": "Sc(CH3)2Cl + Al(CH3)3 → Sc(CH3)3 + Al(CH3)2Cl", "what": "Exchange of ligands in the gas: Cl on Sc changes places with CH3 on the Al of Al(CH3)3.", "about": "One reaction of two uncharged molecules in the gas. The first is a precursor for atomic layer or chemical vapour deposition, a fragment of one or the product of its earlier exchanges, and the other a co-reactant, etchant, by-product or radical that it may meet. Such reactions run where doses overlap, and are only analogues of those on a surface. The reaction was listed by rule, so the same pair may react faster in another way, and its molecules may never have been made. Each is taken as a monomer, though some, such as BH3 and many of Al's, dimerise. Formulas show which atoms are joined, and no multiple bonds.", "method": {"program": "PySCF 2.15.1, in Gaussian basis sets with density fitting. Elements beyond Kr have scalar-relativistic core potentials, and lighter ones no relativity.", "search": "The learned potential OrbMol-v2 searched each molecule's shapes, conformers and spins. It sought the path from random guesses with the bonds half made, and by drawing the free molecules together, and followed each saddle down on both sides. Isomers of one complex are taken to interconvert freely.", "structures": "The lowest few forms of each molecule and the lowest path's saddles were relaxed in ωB97X-D3(BJ), in def2-TZVP with def2-SVP on C and H. So were that path's intermediates, and the reactants' complex and the deepest one where the potential binds them by over 34 kJ/mol, in one whole spin. That functional also gave the harmonic vibrations (by finite differences), the dipoles, the Mayer bond orders and the Hirshfeld charges, whose free atoms are spherical, spin-restricted Hartree–Fock ones.", "energies": "Single points on those structures in def2-TZVPD, with no counterpoise correction. ωB97M-V is the main method, and each molecule has the spin that is lowest in it. Open shells are unrestricted, and so is a singlet saddle, pair's complex or molecule with a partly filled d shell, where ωB97X-D3(BJ) finds that lower. Those states were tested for stability only in that functional, from which the others start. The d⁰ molecules of Cr, Ru and Os were tested too, unless a doubt says otherwise, but are taken as open shells only where all four functionals prefer that by 8 kJ/mol or more, since exact exchange favours it. Other singlet molecules are restricted and untested. r²SCAN has no exact exchange, and usually puts barriers too low. Spin–orbit coupling is left out, but for the levels of free O, OH and halogen atoms, which are from separate first-order PBE0 runs in our DFT code.", "CCSD(T)": "On restricted Hartree–Fock orbitals with a frozen core, in def2-TZVPP, plus MP2's change on going to def2-QZVPP. It isn't extrapolated to a complete basis. Transition metals' outer s and p shells, and the d shells of Ga to Br and In to I, are correlated in these valence bases with no counterpoise correction, which overbinds their saddles and complexes (by up to 26 kJ/mol, or 39%, in a few tests in MP2).", "thermal_terms": "Ideal gases at 1 bar, of rigid rotors with unscaled harmonic vibrations, each in one conformer. The entropy of modes under about 100 cm⁻¹ is damped by Grimme's formula. All the methods share these terms.", "rates": "Transition-state theory from the free reactants over each saddle, with Eckart's tunnelling. That is in series with their meeting, as hard spheres 5 Å across, and with the products' parting, by detailed balance with such a meeting (or for a single product, with its falling apart at kT/h). They're forward rates, in the limit of high pressure, with any complex in a steady state. An error of 10 kJ/mol changes one eightfold at 300 °C. The shared entropies' error can be tenfold too, and isn't in the spread."}, "known_errors": ["Against measurements on small molecules, ωB97M-V missed three of our five marks. Its reaction enthalpies are off by 7 kJ/mol on average (8%) in 27 cases with no transition metal, which passed, and by 20 (24%) in 14 with one, which missed. Its 16 rates of abstraction are off threefold on average, which passed. Its 12 other rates are off twentyfold, and their changes between like cases by 106%, which missed. The worst are its only two of transition metals: Ti(NMe2)4 with NH3 is ten million times too slow, for no known reason, and Fe(CO)4 with H2, which changes spin, 20,000 times too fast. Its 20 activation energies are off by 7 kJ/mol (42%), which missed. In that order CCSD(T), which lacks that Ti case, is off by 6%, 16%, elevenfold, eightfold and 21%. Four more cases have no calculated rate. Nearly all the rates are of silanes and germanes, and none is of Mo, W, Ru, Rh or Ir, nor of an exchange between centres, a silylation, an addition to an oxo or a transfer of O.", "In 47 random cases with a rate, most of them small, a separate search from other random starts gave one over ten times higher in 1 (2%), by 300,000 times, and over ten times lower in 2.", "DFT refines only the potential's lowest saddle for a stage, unless that fails. "], "molecules": {"Sc(CH3)2Cl": {"spin": "singlet", "reacting_bonds": ["Sc–Cl 2.32 Å, order 0.99"], "charges_e": ["Sc +0.77"], "dipole_D": 1.92, "symmetry_number": 2}, "Al(CH3)3": {"spin": "singlet", "reacting_bonds": ["Al–C 1.96 Å, order 1.05"], "dipole_D": 0.01, "symmetry_number": 6}, "Sc(CH3)3": {"spin": "singlet", "reacting_bonds": ["Sc–C 2.19 Å, order 0.99"], "charges_e": ["Sc +0.80"], "dipole_D": 0.57, "symmetry_number": 6}, "Al(CH3)2Cl": {"spin": "singlet", "reacting_bonds": ["Al–Cl 2.11 Å, order 1.14"], "charges_e": ["Al +0.58"], "dipole_D": 2.18, "symmetry_number": 2}}, "reaction_enthalpy_at_298_K_kJ_mol": {"ωB97M-V": 64.5, "PW6B95-D3(BJ)": 66.7, "PBE0-D3(BJ)": 66.5, "r²SCAN-D4": 67.6, "CCSD(T)": 65.7, "range": "3.1 kJ/mol, 5% of their mean size", "signs": "agree"}, "of_which_zero_point_kJ_mol": -4.2, "reaction_entropy_at_298_K_J_mol_K": 13.9, "ωB97M-V_reaction_free_energy_at_1_bar_kJ_mol": {"100 °C": 59.3, "200 °C": 57.8, "300 °C": 56.2, "400 °C": 54.5}, "paths": [{"whole_spin": "singlet", "tries": 64, "path": "The lowest found. A lower one may exist.", "stages": [{"no_barrier": "On the potential the free reactants can fall together into an intermediate with both the old and the new bonds with no barrier. ωB97X-D3(BJ) single points at 25 places on that approach, from +3 to -176 kJ/mol over those molecules in their lowest spins, show none over 4 kJ/mol, though one between two of them wouldn't show, and that functional and basis tend to bind more than ωB97M-V does."}, {"no_barrier": "On the potential the free products can fall together into an intermediate with both the old and the new bonds with no barrier. ωB97X-D3(BJ) single points at 22 places on that approach, from +4 to -247 kJ/mol over those molecules in their lowest spins, show none over 4 kJ/mol, though one between two of them wouldn't show, and that functional and basis tend to bind more than ωB97M-V does."}], "lowest_complexes_found": [{"what": "the reactants' complex", "enthalpy_over_the_free_reactants_at_298_K_kJ_mol": {"ωB97M-V": -168.0, "PW6B95-D3(BJ)": -173.9, "PBE0-D3(BJ)": -177.9, "r²SCAN-D4": -182.8, "range": "14.8 kJ/mol, 8% of their mean size", "signs": "agree"}, "entropy_at_298_K_J_mol_K": -212.8, "parting": ["Sc–Cl 2.31 Å, order 1.04", "Al–C 2.11 Å, order 0.58"], "forming": ["Sc–C 2.25 Å, order 0.61", "Al–Cl 4.60 Å, order 0.00"], "other_bonds_between_the_two": ["Sc–Al 2.79 Å, order 0.17", "C–Al 2.11 Å, order 0.58"], "charge_on_the_first_reactants_atoms_e": 0.0}, {"what": "an intermediate with both the old and the new bonds", "enthalpy_over_the_free_reactants_at_298_K_kJ_mol": {"ωB97M-V": -138.2, "PW6B95-D3(BJ)": -141.7, "PBE0-D3(BJ)": -143.7, "r²SCAN-D4": -147.3, "range": "9.1 kJ/mol, 6% of their mean size", "signs": "agree"}, "entropy_at_298_K_J_mol_K": -186.5, "parting": ["Sc–Cl 2.44 Å, order 0.62", "Al–C 2.08 Å, order 0.67"], "forming": ["Sc–C 2.29 Å, order 0.52", "Al–Cl 2.34 Å, order 0.51"], "charge_on_the_first_reactants_atoms_e": -0.02}]}], "rates": {"no_saddle": "The methods enter only by the reaction's free energy, so their agreement says nothing of the rate's error.", "°C": [100, 200, 300, 400], "log10_rate_constant_cm3_per_molecule_and_s": {"ωB97M-V": [-17.8, -15.8, -14.5, -13.6], "PW6B95-D3(BJ)": [-18.1, -16.1, -14.7, -13.8], "PBE0-D3(BJ)": [-18.1, -16.0, -14.7, -13.7], "r²SCAN-D4": [-18.2, -16.2, -14.8, -13.8], "CCSD(T)": [-18.0, -15.9, -14.6, -13.7], "range": [0.4, 0.4, 0.3, 0.2]}, "ωB97M-V_log10_chance_per_collision": [-8.3, -6.4, -5.1, -4.2], "ωB97M-V_limited_at_300_°C_by": "the products' parting, so this is only a ceiling, and the need to line up can make the real rate far lower"}, "doubts": ["Some of these results are doubtful; see the notes after them."], "notes_on_the_results": {"doubts": ["At 100 °C and 1 bar a complex's free energy in ωB97M-V is 89 kJ/mol under both the free reactants' and the products'. So once collisions have cooled it the pair can be held there, and the products may come far more slowly than this rate, which counts only free reactants."]}, "run_times": ["search over shapes, conformers and spins, with the learned potential OrbMol-v2, 4 runs (10 to 13 atoms): 19 to 30 s each on 4 vCPUs (AMD EPYC, Intel Xeon).", "ωB97X-D3(BJ) relaxations and vibrations, and single points in four functionals, in PySCF, 4 runs (10 to 13 atoms): 141 to 425 s each on 4 vCPUs (AMD EPYC, Intel Xeon).", "search for a reaction's path, with the learned potential OrbMol-v2 (23 atoms): 728 s on 16 vCPUs (AMD EPYC).", "ωB97X-D3(BJ) single points along a path, in PySCF, 2 runs (23 atoms): 308 to 389 s each on 8 vCPUs (AMD EPYC).", "ωB97X-D3(BJ) relaxation of a complex, its vibrations, and single points in four functionals, in PySCF, 2 runs (23 atoms): 2,410 to 3,394 s each on 8 vCPUs (AMD EPYC).", "CCSD(T) in a triple-zeta basis, and MP2 in that and a quadruple-zeta one, in PySCF, 4 runs (10 to 13 atoms): 167 to 437 s each on 8 vCPUs (AMD EPYC)."]}